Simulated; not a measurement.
{"formula": "Zr4VRu5", "space_group": "P4/mmm", "property": "orbital make-up of the electronic states", "method": {"name": "r²SCAN, with Löwdin's projections of the states", "program": "our DFT code", "known_error": "In our tests on 61 crystals, our DFT code and VASP agreed within 0.05 eV on a centre and 1 point on a share nine times in ten, but another choice of orbitals often changes a share by 10 to 60% of itself, and typically moves a centre by 0.1 eV, or by 0.3 for an early metal's d and 0.7 for a metal's p."}, "notes": ["Our DFT code projects the states on free atoms' orbitals, made orthogonal by Löwdin's method, and our own script averages over energy, so counts and shares are approximate.", "A shell's centre is the mean energy of the middle 80% of its filled states, over all its element's atoms, and its marks are the means around their 10% and 90% points. Its count includes its share of the bonds, so a formally empty shell has one too.", "Energies are from the Fermi level, and states are counted down to −12 eV, or −17 for Zr 4d and V 3d. A shell may have gaps between its marks, so its centre is a mean and needn't be a level. Weight in a distant band can pull a mark far out, and the centre too.", "Densities of states are of both spins, and are converged to about 5%, except beside narrow peaks and in dips. Those at the Fermi level are averaged over about 0.1 eV, so beside a steep edge they take in its tail.", "The rest of the states lies in shells that aren't named, such as most elements' outer s, or in no orbital, as between the atoms. Most metals' empty p shells aren't projected on, so their neighbours' counts and shares take in part of that weight.", "The remaining notes are on the crystal's structure and ground state.", "r²SCAN can give a metal moments that are too large, or that the real one lacks, and can choose the wrong order."], "structure": {"cell": {"a": 3.223, "c": 15.943}, "sites": [["Zr", "2g", 0, 0, 0.1906], ["Zr", "2g", 0, 0, 0.3969], ["V", "1a", 0, 0, 0], ["Ru", "1d", 0.5, 0.5, 0.5], ["Ru", "2h", 0.5, 0.5, 0.0888], ["Ru", "2h", 0.5, 0.5, 0.2943]], "relaxed_in": "r²SCAN", "starting_structure": "a guess, made by putting other elements into a known structure and scaling its cell"}, "values": {"filled_shells": {"Zr 4d": {"electrons_per_atom": 2.9, "centre_eV": -2.99, "lower_mark_eV": -4.6, "upper_mark_eV": -1.1}, "V 3d": {"electrons_per_atom": 3.7, "centre_eV": -2.38, "lower_mark_eV": -4.3, "upper_mark_eV": -0.5}, "Ru 4d": {"electrons_per_atom": 7.4, "centre_eV": -2.86, "lower_mark_eV": -4.3, "upper_mark_eV": -1.4}}, "states_at_the_fermi_level_per_eV_per_atom": 0.37, "mean_states_per_eV_per_atom_in_ranges_from_the_fermi_level": {"−1.5 to 0 eV": 0.55, "−0.3 to 0 eV": 0.33, "0 to 0.3 eV": 0.44, "0 to 1.5 eV": 1.11}, "shares_at_the_fermi_level_percent": {"Ru 4d": 39, "Zr 4d": 27, "V 3d": 21, "the rest": 13}, "states_at_the_fermi_level_per_eV_per_atom_of_its_element": {"Zr 4d": 0.24, "V 3d": 0.78, "Ru 4d": 0.28}}, "ground_state": {"method": "r²SCAN", "program": "our DFT code", "energy_above_hull_meV_per_atom": 53, "magnetic_order": "antiferromagnetic"}, "notes_on_the_results": {"notes": ["Within 1.5 eV of the Fermi level the density of states, per eV and atom and averaged over about 0.1 eV, is highest (1.51) at +1.35 eV. Within 1.5 eV of the Fermi level it is lowest (0.30) at −0.15 eV."]}, "run_times": {"this_property": ["Our DFT code, r²SCAN single point with density of states (20 atoms, 396 k-points, 2,420-point k-mesh for the density of states, spin-polarised): 4.7 min on 16 vCPUs (Intel Xeon)."]}}